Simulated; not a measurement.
{"material": "P6₃/mmc Ti₂AlC(0001) on Cmcm Ta₃N₅(001)", "family": "metals on semiconductors and insulators", "design": {"substrate": "Ta3N5", "film": "Ti2AlC", "fit": 1}, "method": "One abrupt interface between two stoichiometric slabs in vacuum, at 0 K, with the film strained to the substrate. Indices are on the axes of each space group's standard setting. Each crystal was relaxed beforehand in r²SCAN+rVV10 in VASP. The learned potential PET-MAD ranked its faces and endings, and with D3 chose the arrangement, and but for magnetic metals and some other magnets set the film's thinning and inner displacements and each slab's far face, which DFT holds as they are. r²SCAN+rVV10 in our DFT code (PAW, 480 eV, dipole correction) relaxed up to 6 Å on each side of the interface, and the same atoms of each slab alone, for up to three pairs of endings. The values are those of the pair with the highest work of separation less the cost of its two cuts, which is the potential's less what the bare slabs gain in DFT. Band edges are those of the unstrained bulk crystals in HSE06, plus any spin–orbit shift from r²SCAN in VASP, lined up by the atoms' potentials in each slab's middle, and followed to the interface along any field there.", "check_against_measurements": {"summary": "The barriers were compared with published measurements on 249 pairs, whatever face was measured and with a pair's two barriers related by its measured gap, and were 0.45 eV off for electrons and 0.53 for holes (root mean square), with the largest misses on wide gaps. Their differences between two substrates under one metal beat predicting none, though for electrons only narrowly without the gaps of over 5 eV, but those between two metals on one substrate didn't: they were 0.44 eV off against 0.38, though 70% of those measured at 0.2 eV or more had the right sign. The works were compared with those of 62 pairs, mostly from liquid drops on ceramics or glass and then raised by 28% (the median by which the solid metals' calculated surface energies exceed their liquids' measured surface tensions), and were 0.76 J/m² too high on average, most of all on nitrides, SiC and diamond, and their differences were worse than predicting none (1.04 against 0.54 J/m²). The dipole is unchecked. Where two metals' barriers were calculated to differ by 0.65 eV or more, the measured difference was typically a third of that, so a ranking of metals is the calculation's, and may not hold in real contacts. The 25 electron barriers that were calculated at 0.6 eV or less, with 1.5 eV or more for holes, were 0.5 eV too low on average. About a fifth of the library was added after this comparison: most of its magnets, ordered alloys and semimetals, every crystal of over 24 atoms, and those with Pr, Nd or a noble gas. Eleven electron barriers with those metals, seven of them Cr's, were then 0.77 eV off, or 0.43 without Cr on BN, which was 2.2 eV too low. Three more were stopped unfinished.", "properties": {"electron barrier": {"bar": "missed, with an error in a change of substrate of 0.63 eV, against a bar of 0.40 and 1.31 for predicting no change", "least_change_taken_as_resolved": "0.65 eV"}, "hole barrier": {"bar": "missed, with an error in a change of substrate of 0.80 eV, against a bar of 0.40 and 1.71 for predicting no change", "least_change_taken_as_resolved": "0.8 eV"}}, "failed": {"a barrier's change between two metals on one substrate": "an error of 0.44 eV, against a bar of 0.40 and 0.38 for predicting no change", "work of separation": "an error in a change of 1.04 J/m², against a bar of 0.45 and 0.54 for predicting no change"}}, "known_limit": "Against measurements of liquid metals on crystals with a gap, this method's works of separation did worse than predicting no change. They are those of ideal, clean faces, and can be many times the measured ones, above all on diamond, SiC and nitrides. Our DFT code often warns that a k-mesh, which is shifted off Γ, lacks the crystal's symmetry. For 107 bulk crystals with that warning, the HSE06 gaps were within 0.1 eV of VASP's. Its effect on the slabs is untested.", "warnings": ["Nothing tests whether the two crystals would react, or whether this interface could be grown. Other faces, endings or oxygen contents can give very different values."], "caution": "Some of these results are doubtful; see the notes after them.", "substrate": {"formula": "Ta3N5", "space_group": "Cmcm", "lattice_lengths_A": [3.874, 10.24, 10.272], "face": "(001)", "cells_in_the_ending": 1, "outer_planes_before_relaxing": "TaN, N at 0.6 Å, TaN at 2.0 Å", "hse06_gap_eV": 2.24, "r2scan_rvv10_gap_without_spin_orbit_coupling_eV": 1.58, "spin_orbit_coupling_included": true, "bare_ionisation_energy_eV": 5.39, "bare_electron_affinity_eV": 3.15}, "film": {"formula": "Ti2AlC", "space_group": "P6_3/mmc", "lattice_lengths_A": [3.052, 3.052, 13.682], "face": "(0001)", "cells_in_the_ending": 1, "outer_planes_before_relaxing": "Ti, C at 1.1 Å, Ti at 2.3 Å", "note": "The lattice lengths are the unstrained crystal's, and the bare levels the strained film's.", "bare_work_function_eV": 4.72}, "fit": "8 cells of Ti₂AlC(0001) on 3 of Ta₃N₅(001), with [1-540] along [310], in 59.5 Å² and 184 atoms; the film is strained by −3.1% and −4.8% in the plane and +2.1% along its normal", "values": {"electron_barrier_eV": 0.01, "hole_barrier_eV": 2.23, "work_of_separation_J_per_m2": 4.93, "shortest_distance_across_A": 2.07, "interface_dipole_eV": 1.56}, "standard_errors": {"electron_barrier_eV": 0.2, "hole_barrier_eV": 0.2, "interface_dipole_eV": 0.2}, "definitions": {"electron_barrier_eV": "The substrate's conduction edge less the Fermi level.", "hole_barrier_eV": "The Fermi level less the substrate's valence edge.", "work_of_separation_J_per_m2": "The energy to part the interface into two relaxed slabs, with the film still strained.", "shortest_distance_across_A": "The shortest distance between an atom of the substrate and one of the film.", "interface_dipole_eV": "How far joining raises the film's levels against the substrate's, from where a common vacuum level puts them.", "standard_errors": "Rough allowances for tied endings, a field in a slab, charge in r²SCAN's bands or a semimetal's gap on the k-mesh. They aren't statistical, and leave out the method's own error."}, "search": ["the learned potential PET-MAD, with D3's dispersion, relaxed 32 placings of 2 pairs of endings, and has a work of separation of 5.36 J/m² for this one", "Ta₃N₅ ends, before relaxing and in one cell of its face, in TaN, N at 0.6 Å, TaN at 2.0 Å", "Ti₂AlC ends, before relaxing and in one cell of its face, in Ti, C at 1.1 Å, Ti at 2.3 Å"], "other_endings": [], "bonding": "shortest distance across 2.07 Å (Ti–N, the film's atom first); contacts within 1.17 times their covalent radii and 0.7 Å of both atoms' shortest: Ti–N 30.2 per nm² at 2.07–2.52 Å, Ti–Ta 5.0 per nm² at 2.65–2.89 Å", "structure": {"cell_A": [[5.811, 5.12, 0.0], [-5.811, 5.12, 0.0], [0.0, 0.0, 50.4]], "symbols": "Ta N N Ta N N N Ta Ta N N Ta N N N Ta Ta N N Ta N N N Ta Ta N N Ta N N N Ta Ta N N Ta N N N Ta Ta N N Ta N N N Ta Ta N N Ta N N N Ta Ta N N Ta N N N Ta Ta N N Ta N N N Ta Ta N N Ta N N N Ta Ta N N Ta N N N Ta Ta N N Ta N N N Ta Ta N N Ta N N N Ta Ta N N Ta N N N Ta Ta N N Ta N N N Ta Al Ti C Ti Al Ti C Ti Al Ti C Ti Al Ti C Ti Al Ti C Ti Al Ti C Ti Al Ti C Ti Al Ti C Ti Al Ti C Ti Al Ti C Ti Al Ti C Ti Al Ti C Ti Al Ti C Ti Al Ti C Ti Al Ti C Ti Al Ti C Ti", "substrate_atoms": 120, "positions_from_the_learned_potential_A": [[1.93, 6.58, 6.86], [-0.0, 7.14, 6.6], [-0.0, 9.94, 7.32], [-0.0, 8.36, 8.42], [1.94, 7.63, 8.53], [0.0, 9.78, 9.93], [-0.0, 7.11, 10.33], [1.94, 6.5, 10.53], [0.0, 8.87, 11.74], [1.94, 8.28, 11.88], [1.94, 5.6, 12.35], [1.94, 7.14, 13.69], [-0.0, 7.81, 13.69], [1.94, 5.6, 15.04], [1.94, 8.28, 15.5], [0.0, 8.87, 15.64], [1.94, 6.49, 16.88], [0.0, 7.08, 17.02], [-0.0, 9.76, 17.49], [-0.0, 8.22, 18.83], [1.94, 7.55, 18.83], [-0.0, 9.76, 20.17], [0.0, 7.08, 20.64], [1.94, 6.49, 20.78], [0.0, 8.87, 22.01], [1.94, 8.28, 22.15], [1.94, 5.6, 22.62], [1.94, 7.14, 23.97], [-0.0, 7.81, 23.97], [1.94, 5.6, 25.31], [1.94, 8.28, 25.78], [0.0, 8.87, 25.92], [1.96, 6.5, 27.11], [0.0, 7.01, 27.11], [0.0, 9.8, 27.89], [0.0, 8.1, 28.96], [1.88, 7.45, 28.98], [-0.0, 8.94, 30.85], [-0.0, 5.59, 30.67], [1.95, 5.6, 29.94], [-1.94, 6.58, 6.86], [1.93, 2.02, 6.6], [1.94, 4.82, 7.32], [1.94, 3.24, 8.42], [-1.94, 7.63, 8.53], [1.94, 4.66, 9.93], [1.94, 1.99, 10.33], [-1.93, 6.5, 10.53], [1.94, 3.75, 11.74], [-1.94, 8.28, 11.88], [-1.94, 5.6, 12.35], [-1.94, 7.14, 13.69], [1.94, 2.69, 13.69], [-1.94, 5.6, 15.04], [-1.94, 8.28, 15.5], [1.94, 3.75, 15.64], [-1.94, 6.49, 16.88], [1.94, 1.96, 17.02], [1.94, 4.64, 17.49], [1.94, 3.1, 18.83], [-1.94, 7.55, 18.83], [1.94, 4.64, 20.17], [1.94, 1.96, 20.64], [-1.94, 6.49, 20.78], [1.94, 3.75, 22.01], [-1.94, 8.28, 22.15], [-1.94, 5.6, 22.62], [-1.94, 7.14, 23.97], [1.94, 2.69, 23.97], [-1.94, 5.6, 25.31], [-1.94, 8.28, 25.78], [1.94, 3.75, 25.92], [-1.95, 6.5, 27.11], [1.94, 2.0, 27.23], [2.01, 4.68, 28.0], [1.94, 2.92, 29.21], [-1.88, 7.45, 28.98], [2.66, 3.91, 30.92], [-4.12, 6.36, 30.7], [-1.98, 5.6, 29.94], [-0.0, 1.46, 6.86], [-1.94, 2.02, 6.6], [-1.94, 4.82, 7.32], [-1.94, 3.24, 8.42], [-0.0, 2.51, 8.53], [-1.94, 4.66, 9.93], [-1.94, 1.99, 10.33], [0.0, 1.38, 10.53], [-1.94, 3.75, 11.74], [-0.0, 3.16, 11.88], [0.0, 0.48, 12.35], [0.0, 2.02, 13.69], [-1.94, 2.69, 13.69], [0.0, 0.48, 15.04], [-0.0, 3.16, 15.5], [-1.94, 3.75, 15.64], [-0.0, 1.37, 16.88], [-1.94, 1.96, 17.02], [-1.94, 4.64, 17.49], [-1.94, 3.1, 18.83], [0.0, 2.43, 18.83], [-1.94, 4.64, 20.17], [-1.94, 1.96, 20.64], [-0.0, 1.37, 20.78], [-1.94, 3.75, 22.01], [-0.0, 3.16, 22.15], [0.0, 0.48, 22.62], [0.0, 2.02, 23.97], [-1.94, 2.69, 23.97], [0.0, 0.48, 25.31], [-0.0, 3.16, 25.78], [-1.94, 3.75, 25.92], [0.01, 1.45, 27.09], [-1.94, 2.0, 27.23], [-2.01, 4.68, 28.01], [-1.94, 2.92, 29.21], [0.0, 2.58, 29.01], [-2.66, 3.91, 30.92], [4.14, 6.36, 30.7], [0.0, 0.51, 29.79], [0.0, 3.84, 43.8], [-1.46, 4.7, 41.54], [-0.0, 5.55, 40.35], [-0.0, 3.85, 39.16], [-1.46, 4.71, 36.88], [-0.0, 3.83, 34.64], [-0.0, 5.6, 33.56], [-1.37, 4.69, 32.34], [-4.36, 6.4, 43.8], [-0.0, 2.14, 41.54], [1.45, 2.99, 40.35], [1.45, 1.29, 39.16], [-0.01, 2.15, 36.88], [-4.36, 6.38, 34.59], [1.43, 2.96, 33.46], [-0.01, 2.06, 32.21], [-2.9, 3.84, 43.8], [-4.36, 4.7, 41.54], [-2.91, 5.55, 40.35], [-2.91, 3.85, 39.16], [-4.37, 4.71, 36.88], [-2.92, 3.85, 34.6], [-2.89, 5.56, 33.43], [-4.27, 4.69, 32.08], [4.36, 6.4, 43.8], [2.9, 7.26, 41.54], [-1.46, 2.99, 40.35], [-1.46, 1.29, 39.16], [2.9, 7.27, 36.88], [4.36, 6.38, 34.59], [-1.44, 2.96, 33.46], [2.98, 7.36, 32.16], [0.0, 8.96, 43.8], [4.36, 4.7, 41.54], [-0.0, 0.43, 40.35], [-0.0, 8.97, 39.16], [4.35, 4.71, 36.88], [-0.0, 8.98, 34.54], [-0.0, 0.42, 33.36], [4.26, 4.69, 32.08], [1.45, 6.4, 43.8], [-0.0, 7.26, 41.54], [1.45, 8.11, 40.35], [1.45, 6.41, 39.16], [-0.01, 7.27, 36.88], [1.47, 6.45, 34.61], [1.46, 8.12, 33.38], [-0.0, 7.29, 32.11], [2.91, 3.84, 43.8], [1.45, 4.7, 41.54], [2.9, 5.55, 40.35], [2.9, 3.85, 39.16], [1.44, 4.71, 36.88], [2.91, 3.85, 34.6], [2.88, 5.56, 33.43], [1.36, 4.69, 32.34], [-1.45, 6.4, 43.8], [-2.91, 7.26, 41.54], [-1.46, 8.11, 40.35], [-1.46, 6.41, 39.16], [-2.91, 7.27, 36.88], [-1.47, 6.45, 34.61], [-1.46, 8.12, 33.38], [-2.99, 7.36, 32.17]], "relaxed_positions_A": [[1.93, 6.58, 6.86], [-0.0, 7.14, 6.6], [-0.0, 9.94, 7.32], [-0.0, 8.36, 8.42], [1.94, 7.63, 8.53], [0.0, 9.78, 9.93], [-0.0, 7.11, 10.33], [1.94, 6.5, 10.53], [0.0, 8.87, 11.74], [1.94, 8.28, 11.88], [1.94, 5.6, 12.35], [1.94, 7.14, 13.69], [0.0, 7.81, 13.69], [1.94, 5.6, 15.04], [1.94, 8.28, 15.5], [0.0, 8.87, 15.64], [1.94, 6.49, 16.88], [0.0, 7.08, 17.02], [0.0, 9.76, 17.49], [0.0, 8.22, 18.83], [1.94, 7.55, 18.83], [0.0, 9.76, 20.17], [0.0, 7.08, 20.64], [1.94, 6.49, 20.78], [0.0, 8.87, 22.01], [1.94, 8.28, 22.15], [1.94, 5.6, 22.62], [1.94, 7.14, 23.97], [0.0, 7.81, 23.97], [1.94, 5.6, 25.31], [1.94, 8.28, 25.78], [0.0, 8.87, 25.92], [1.96, 6.49, 27.12], [-0.0, 6.98, 27.15], [-0.0, 9.81, 27.91], [-0.0, 8.14, 28.96], [1.9, 7.5, 29.01], [-0.0, 8.96, 30.88], [-0.0, 5.67, 30.54], [1.9, 5.65, 29.97], [-1.94, 6.58, 6.86], [1.93, 2.02, 6.6], [1.94, 4.82, 7.32], [1.94, 3.24, 8.42], [-1.94, 7.63, 8.53], [1.94, 4.66, 9.93], [1.94, 1.99, 10.33], [-1.93, 6.5, 10.53], [1.94, 3.75, 11.74], [-1.94, 8.28, 11.88], [-1.94, 5.6, 12.35], [-1.94, 7.14, 13.69], [1.94, 2.69, 13.69], [-1.94, 5.6, 15.04], [-1.94, 8.28, 15.5], [1.94, 3.75, 15.64], [-1.94, 6.49, 16.88], [1.94, 1.96, 17.02], [1.94, 4.64, 17.49], [1.94, 3.1, 18.83], [-1.94, 7.55, 18.83], [1.94, 4.64, 20.17], [1.94, 1.96, 20.64], [-1.94, 6.49, 20.78], [1.94, 3.75, 22.01], [-1.94, 8.28, 22.15], [-1.94, 5.6, 22.62], [-1.94, 7.14, 23.97], [1.94, 2.69, 23.97], [-1.94, 5.6, 25.31], [-1.94, 8.28, 25.78], [1.94, 3.75, 25.92], [-1.96, 6.49, 27.12], [1.93, 1.96, 27.25], [2.02, 4.68, 27.96], [1.94, 3.03, 29.2], [-1.9, 7.51, 29.01], [2.62, 3.94, 30.94], [-4.21, 6.41, 30.77], [-1.9, 5.65, 29.97], [-0.0, 1.46, 6.86], [-1.94, 2.02, 6.6], [-1.94, 4.82, 7.32], [-1.94, 3.24, 8.42], [-0.0, 2.51, 8.53], [-1.94, 4.66, 9.93], [-1.94, 1.99, 10.33], [0.0, 1.38, 10.53], [-1.94, 3.75, 11.74], [0.0, 3.16, 11.88], [0.0, 0.48, 12.35], [0.0, 2.02, 13.69], [-1.94, 2.69, 13.69], [0.0, 0.48, 15.04], [0.0, 3.16, 15.5], [-1.94, 3.75, 15.64], [0.0, 1.37, 16.88], [-1.94, 1.96, 17.02], [-1.94, 4.64, 17.49], [-1.94, 3.1, 18.83], [0.0, 2.43, 18.83], [-1.94, 4.64, 20.17], [-1.94, 1.96, 20.64], [0.0, 1.37, 20.78], [-1.94, 3.75, 22.01], [0.0, 3.16, 22.15], [0.0, 0.48, 22.62], [0.0, 2.02, 23.97], [-1.94, 2.69, 23.97], [0.0, 0.48, 25.31], [0.0, 3.16, 25.78], [-1.94, 3.75, 25.92], [-0.0, 1.42, 27.08], [-1.93, 1.96, 27.25], [-2.02, 4.68, 27.96], [-1.94, 3.03, 29.2], [-0.0, 2.62, 29.04], [-2.62, 3.94, 30.94], [4.21, 6.41, 30.77], [-0.0, 0.56, 29.82], [0.01, 3.88, 43.87], [-1.45, 4.74, 41.6], [0.0, 5.6, 40.41], [0.0, 3.9, 39.23], [-1.45, 4.76, 36.95], [-0.0, 3.86, 34.71], [-0.0, 5.63, 33.59], [-1.42, 4.75, 32.42], [-4.35, 6.44, 43.87], [0.0, 2.18, 41.6], [1.46, 3.04, 40.41], [1.46, 1.34, 39.23], [-0.0, 2.2, 36.95], [-4.37, 6.42, 34.64], [1.44, 3.01, 33.5], [0.0, 2.1, 32.26], [-2.9, 3.88, 43.87], [-4.35, 4.74, 41.6], [-2.9, 5.6, 40.41], [-2.9, 3.9, 39.23], [-4.36, 4.76, 36.95], [-2.93, 3.87, 34.66], [-2.9, 5.59, 33.49], [-4.29, 4.7, 32.15], [4.37, 6.44, 43.87], [2.91, 7.3, 41.6], [-1.45, 3.04, 40.41], [-1.45, 1.34, 39.23], [2.9, 7.32, 36.95], [4.37, 6.42, 34.64], [-1.44, 3.01, 33.5], [2.99, 7.35, 32.2], [0.01, 9.01, 43.87], [4.36, 4.74, 41.6], [0.0, 0.48, 40.41], [0.0, 9.02, 39.23], [4.36, 4.76, 36.95], [-0.0, 9.0, 34.6], [-0.0, 0.45, 33.4], [4.29, 4.7, 32.15], [1.46, 6.44, 43.87], [0.0, 7.3, 41.6], [1.46, 8.16, 40.41], [1.46, 6.46, 39.23], [-0.0, 7.32, 36.95], [1.47, 6.49, 34.66], [1.46, 8.15, 33.4], [-0.0, 7.32, 32.17], [2.91, 3.88, 43.87], [1.46, 4.74, 41.6], [2.91, 5.6, 40.41], [2.91, 3.9, 39.23], [1.45, 4.76, 36.95], [2.93, 3.87, 34.66], [2.9, 5.59, 33.49], [1.42, 4.75, 32.42], [-1.45, 6.44, 43.87], [-2.9, 7.3, 41.6], [-1.45, 8.16, 40.41], [-1.45, 6.46, 39.23], [-2.91, 7.32, 36.95], [-1.47, 6.49, 34.66], [-1.46, 8.15, 33.4], [-2.99, 7.35, 32.2]], "largest_force_eV_per_A": 0.056}, "notes_on_the_results": {"warnings": ["The Fermi level has reached r²SCAN's own conduction band, whose carriers hold it back, so the barriers are less sure. The edges are read just behind the relaxed atoms.", "The joined cell has rearranged, moving an atom of Ta in Ta₃N₅ by 1.5 Å, and another search could end elsewhere."]}, "run_times": ["structure search with the learned potential PET-MAD and D3 (184 atoms): 419 s on 16 vCPUs (AMD EPYC).", "r²SCAN+rVV10 potentials and edges of a bulk crystal in our DFT code (16 atoms): 6 s on 16 vCPUs (AMD EPYC).", "HSE06 band edges of a bulk crystal in our DFT code (16 atoms): 13 s on 16 vCPUs (AMD EPYC).", "r²SCAN+rVV10 relaxation of a slab in our DFT code, 3 runs (64 to 184 atoms): 89 to 482 s each on 16 vCPUs (AMD EPYC, Intel Xeon).", "r²SCAN+rVV10 single point of a slab in our DFT code, 3 runs (64 to 184 atoms): 46 to 1,008 s each on 16 vCPUs (Intel Xeon)."]}